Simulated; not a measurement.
{"formula": "Cs8Au5At", "space_group": "I-4", "property": "Bader charges", "method": {"name": "r²SCAN, with Bader's analysis of the density", "program": "our DFT code", "known_error": "In our tests on over 100 crystals, our DFT code's and VASP's mean charges of an element differed by 0.01 e in the median, and by about 0.3 e at most, in perchlorates, where our DFT code's match a calculation with all the electrons."}, "notes": ["A Bader charge is not an oxidation state: in a salt it's usually smaller, and in an alloy it also counts how the atoms share the space.", "Our own script averages the atoms' charges, and gives any maximum of the density on a bond between two like atoms of a non-metal or metalloid to those atoms.", "Electrons between the atoms, as in an electride, count as an atom's unless the density has a maximum there.", "The values leave out spin–orbit coupling.", "The remaining notes are on the crystal's structure and ground state.", "Nearly all the compounds of At from which the hull is built are copies of like elements' compounds, so a missing competing phase is likelier than usual.", "Spin–orbit coupling, left out unless a result names it, is strong in At. In our r²SCAN tests it raised four astatides' formation energies by 0.2 eV per At atom, lowered KAtF₄'s by as much, and narrowed the astatides' gaps by up to 0.9 eV."], "values": {"mean_charges_e": {"Cs": 0.71, "Au": -0.98, "At": -0.8}, "mean_basin_volumes_Å3": {"Cs": 42.0, "Au": 52.9, "At": 63.3}}, "structure": {"cell": {"a": 11.03, "c": 10.916}, "sites": [["Cs", "8g", 0.0751, 0.3183, 0.9396], ["Cs", "8g", 0.0761, 0.164, 0.3015], ["Au", "2a", 0, 0, 0], ["Au", "8g", 0.13, 0.2491, 0.6191], ["At", "2c", 0, 0.5, 0.25]], "relaxed_in": "r²SCAN", "starting_structure": "a guess, made by putting other elements into another crystal's structure, with its cell estimated from like compounds, by learned potentials and a fit to DFT's volumes"}, "ground_state": {"method": "r²SCAN", "program": "our DFT code", "energy_above_hull_meV_per_atom": 28, "magnetic_order": "none"}, "notes_on_the_results": {"notes": ["The remaining notes are on the crystal's structure and ground state.", "The ground state's Fermi level lies about 0.2 eV above a gap of about 3.0 eV, with 2 electrons between them for every 14 atoms."]}, "run_times": {"this_property": ["Our DFT code, r²SCAN single point with Bader charges (14 atoms, 192 k-points): 59 s on 16 vCPUs (Intel Xeon)."]}}